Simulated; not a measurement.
{"series": "Ions by the loss of H from LaHₙ, in the gas", "what_changes": "the number of H ligands, n", "about": "These values are gathered from the members' own records, and the series may have further members that aren't given here. A pair of members is compared in the methods that have both. The methods disagree on it if two put it in opposite orders, each by more than any stated margin, and it's otherwise too close to tell if one is within that margin. Signs are counted likewise. A percentage is null where the mean size is within the margin. Agreement between methods doesn't show that they're right.", "quantities": [{"quantity": "the threshold at 0 K of dissociative attachment, with the electron on what is lost, in eV", "methods_and_checks": ["A threshold is the least energy that an electron has to bring for the parts at rest, with no barrier or resonance calculated, and a negative one means that the step gives out energy. Single points in PySCF, in a triple-zeta basis with diffuse functions (quadruple zeta for CCSD(T)), on ωB97X-D3(BJ) structures, with a shared spin–orbit shift and, unless the value is vertical, zero-point energy. A member may never have been made. Each ion has the lowest form that any start reached. Other isomers weren't searched for, and may lie lower. Thresholds of attachment aren't checked against measurements."], "members": [{"member": "e⁻ + LaH → La + H⁻", "note": "The spin–orbit shift, which is only rough for a transition metal's ions, is 0.11 eV for this value. In ωB97M-V, LaH is a mixture of spins (⟨S²⟩ is 0.30, against 0.00 for a pure singlet), and no energy is corrected for that. Its own record has more doubts.", "ωB97M-V": 1.93, "PBE0-D3(BJ)": 2.02, "r²SCAN-D4": 1.95, "B2GP-PLYP-D3(BJ)": 2.08, "CCSD(T)": 1.89}, {"member": "e⁻ + LaH3 → LaH2 + H⁻", "ωB97M-V": 2.23, "PBE0-D3(BJ)": 2.2, "r²SCAN-D4": 2.12, "B2GP-PLYP-D3(BJ)": 2.28, "CCSD(T)": 2.18}], "agreement": {"margin": 0.05, "all methods": {"on_each_member's_sign": {"agree": 2, "disagree": 0}, "on_each_pair's_order": {"agree": 1, "disagree": 0}}, "PBE0-D3(BJ) against ωB97M-V": {"on_each_member's_sign": {"agree": 2, "disagree": 0}, "on_each_pair's_order": {"agree": 1, "disagree": 0}, "mean_difference": 0.03, "mean_absolute_difference_as_percent_of_the_mean_size": 2.9, "mean_absolute_difference_in_changes_between_members_as_percent_of_their_mean_size": 40.0}, "r²SCAN-D4 against ωB97M-V": {"on_each_member's_sign": {"agree": 2, "disagree": 0}, "on_each_pair's_order": {"agree": 1, "disagree": 0}, "mean_difference": -0.045, "mean_absolute_difference_as_percent_of_the_mean_size": 3.1, "mean_absolute_difference_in_changes_between_members_as_percent_of_their_mean_size": 43.3}, "B2GP-PLYP-D3(BJ) against ωB97M-V": {"on_each_member's_sign": {"agree": 2, "disagree": 0}, "on_each_pair's_order": {"agree": 1, "disagree": 0}, "mean_difference": 0.1, "mean_absolute_difference_as_percent_of_the_mean_size": 4.8, "mean_absolute_difference_in_changes_between_members_as_percent_of_their_mean_size": 33.3}, "CCSD(T) against ωB97M-V": {"on_each_member's_sign": {"agree": 2, "disagree": 0}, "on_each_pair's_order": {"agree": 1, "disagree": 0}, "mean_difference": -0.045, "mean_absolute_difference_as_percent_of_the_mean_size": 2.2, "mean_absolute_difference_in_changes_between_members_as_percent_of_their_mean_size": 3.3}}}]}